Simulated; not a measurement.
{"property": "energy of slip along a plane", "host": "ZnSe", "host_structure": "zinc-blende", "slip": "slip by 1/6[1 1 -2] on (1 1 1), in the glide set", "series": ["The slip by 1/6[1 1 -2] on (1 1 1), in the glide set in zinc-blende crystals", "Slip in zinc-blende ZnSe"], "definition": "It's the generalised stacking-fault energy: the excess over the perfect crystal, for each unit of area, as the crystal above a plane slips on that below. Its highest value is the unstable fault energy, and isn't a dislocation's Peierls barrier. On the straight path the atoms and the cell relax only along the normal. No atom relaxes along the vector, and the plane keeps its smallest cell, so a lower route may exist.", "method": "r²SCAN, with plane waves and PAW, in a leaning periodic cell of 14 atoms with no vacuum, and one slip plane in its 23 Å. The learned potential PET-MAD mapped 99 shifts, up to 0.8 Å to either side of the straight path. It found no route over 4% lower, and r²SCAN's top fell by under 2% when it was shaken and freed sideways. The plane waves faded out smoothly about a cutoff of 450 eV, with Gaussian smearing of 0.05 eV, and energies are taken to zero width. It was relaxed on 7×7×1 (generalised) k-points, and its energy is on 12×12×1 (generalised). The DFT code's search for lower electronic states ran on each final structure, and included magnetic ones. HSE06, PBEsol and LDA repeated the highest points and the end as single points on r²SCAN's structures, at 300, 300 and 300 eV. The structures were scaled by 0.994 for PBEsol and 0.983 for LDA, which brings the pure host to that functional's own volume. HSE06 took the coarser mesh, and its energies add r²SCAN's change from that to the finer one. There is no spin–orbit coupling, and no vibration or temperature. Neighbours are listed out to 2.99 Å, or to 1.22 times the nearest one's distance if that is more.", "known_errors": "The energy of slip hasn't been checked against measurements. Cells half as long again moved six curves' tops by 0.3% on average. A search on a wider grid, with about four times the points, found no lower unbroken path for any of 20 curves drawn at random.", "geometry_r2SCAN": {"vector_in_the_printed_cells_ang": [2.003, 1.157, 0.0], "its_length_ang": 2.313, "gap_between_the_atomic_planes_ang": 0.818}, "straight_path": {"highest_energy_mJ_per_m2": {"r2SCAN": 714, "HSE06": 708, "PBEsol": 750, "LDA": 821}, "agreement": "The methods agree on the sign. They span 113, or 15% of their mean size.", "its_share_of_the_vector": 0.5, "steepest_slope_r2SCAN_GPa": 10.3, "curve_r2SCAN": {"share_of_the_vector": [0.1, 0.2, 0.3, 0.4, 0.5, 0.6, 0.7, 0.8, 0.9, 1.0], "energy_mJ_per_m2": [127, 359, 556, 675, 714, 677, 562, 370, 143, 18.8], "restoring_stress_GPa": [9.23, 9.83, 6.89, 3.4, 0.06, -3.27, -6.72, -9.61, -9.02, 0.0], "expansion_along_the_normal_ang": [0.05, 0.13, 0.21, 0.26, 0.27, 0.26, 0.21, 0.14, 0.07, 0.03], "gap_on_the_mesh_eV": [2.21, 1.94, 1.72, 1.59, 1.55, 1.6, 1.73, 1.95, 2.2, 2.34], "shortest_distance_across_the_plane_ang": ["Se–Zn 2.37", "Se–Zn 2.33", "Se–Zn 2.32", "Se–Zn 2.31", "Se–Zn 2.31", "Se–Zn 2.31", "Se–Zn 2.32", "Se–Zn 2.34", "Se–Zn 2.38", "Se–Zn 2.46"]}, "at_the_highest_point_r2SCAN": {"on_the_coarser_mesh_mJ_per_m2": 718, "nearest_inequivalent_atoms": [{"element": "Se", "height_ang": -3.83, "neighbours_ang": "1 Zn at 2.442, 3 Zn at 2.455", "bader_charge_e": -0.83}, {"element": "Zn", "height_ang": -3.0, "neighbours_ang": "1 Se at 2.432, 3 Se at 2.455", "bader_charge_e": 0.85}, {"element": "Se", "height_ang": -0.57, "neighbours_ang": "2 Zn at 2.308, 1 Zn at 2.432", "bader_charge_e": -0.85}, {"element": "Zn", "height_ang": 0.57, "neighbours_ang": "2 Se at 2.308, 1 Se at 2.415", "bader_charge_e": 0.82}, {"element": "Se", "height_ang": 2.99, "neighbours_ang": "1 Zn at 2.415, 3 Zn at 2.456", "bader_charge_e": -0.83}, {"element": "Zn", "height_ang": 3.81, "neighbours_ang": "1 Se at 2.443, 3 Se at 2.456", "bader_charge_e": 0.84}], "cell_ang": [[4.007, 0.0, 0.0], [2.003, 3.47, 0.0], [-1.002, 1.735, 23.172]], "atoms_ang": ["Zn 2.003 1.157 0.347", "Se 2.003 1.157 2.790", "Zn 4.007 2.313 3.619", "Se 4.007 2.313 6.062", "Zn 2.003 3.470 6.884", "Se 2.003 3.470 9.316", "Zn 3.005 1.735 10.461", "Se 3.005 1.735 12.877", "Zn 1.002 2.892 13.703", "Se 1.002 2.892 16.146", "Zn 3.005 4.048 16.976", "Se 3.005 4.048 19.418", "Zn 3.005 1.735 20.247", "Se 3.005 1.735 22.690"]}}, "energy_at_the_straight_path's_end_mJ_per_m2": {"r2SCAN": 18.8, "HSE06": 11.9, "PBEsol": 19.4, "LDA": 22.7}, "perfect_crystal_r2SCAN": {"space_group": "F-43m (216)", "unstrained_cell_to_which_the_indices_refer": {"a_ang": 5.667, "b_ang": 5.667, "c_ang": 5.667, "alpha": 90.0, "beta": 90.0, "gamma": 90.0}, "bulk_modulus_at_fixed_shape_and_sites_GPa": 65, "unstrained_gap_eV": 1.88, "atoms": [{"element": "Zn", "neighbours_ang": "4 Se at 2.454", "bader_charge_e": 0.84}, {"element": "Se", "neighbours_ang": "4 Zn at 2.454", "bader_charge_e": -0.84}]}, "run_times": ["r²SCAN relaxation of the perfect crystal, in the DFT code (2 atoms): 9 s on 8 vCPUs (AMD EPYC).", "a search of paths of slip on the learned potential PET-MAD (8 atoms): 20 s on 16 vCPUs (AMD EPYC).", "r²SCAN single points of the perfect crystal, in the DFT code (14 atoms): 163 s on 8 vCPUs (Intel Xeon).", "r²SCAN relaxations and single points along a slip, in the DFT code, 2 runs (14 atoms): 130 to 691 s each on 16 vCPUs (Intel Xeon, Intel Xeon 6975P-C).", "HSE06 single points on r²SCAN's structures, in the DFT code (14 atoms): 220 s on 16 vCPUs (Intel Xeon 6975P-C).", "PBEsol search for the perfect crystal's volume, in the DFT code (2 atoms): 4 s on 8 vCPUs (AMD EPYC).", "PBEsol single points on r²SCAN's structures, in the DFT code (14 atoms): 79 s on 16 vCPUs (Intel Xeon).", "LDA search for the perfect crystal's volume, in the DFT code (2 atoms): 4 s on 8 vCPUs (AMD EPYC).", "LDA single points on r²SCAN's structures, in the DFT code (14 atoms): 79 s on 16 vCPUs (AMD EPYC 9755)."]}